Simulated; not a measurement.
{"series": "Pairs of a vacancy of Ga with a defect on a site of As in zinc-blende GaAs, at the charge -3", "what_changes": "the partner", "about": "These values are gathered from the members' own records, and the series may have further members that aren't given here. A pair of members is compared in the methods that have both. The methods disagree on it if two put it in opposite orders, each by more than any stated margin, and it's otherwise too close to tell if one is within that margin. Signs are counted likewise. A percentage is null where the mean size is within the margin. Agreement between methods doesn't show that they're right.", "quantities": [{"quantity": "the relaxation volume with the Fermi level tied to the valence band's edge, in Å³", "methods_and_checks": ["Plane-wave PAW DFT, from supercells' stresses, with each method on its own lattice. Against measurements, and as a share of their mean size, HSE06 missed the volumes of 12 dopants in Si, Ge, GaAs and diamond by 20% on average, the pressure shifts of 16 levels in Si, Ge, GaAs and InP by 19%, and the traceless dipoles of 6 defects in Si and diamond by 26%, with every clear sign right. Most of those levels' shifts are largely the band's own. No other host was checked, and so no oxide or nitride."], "members": [{"member": "N on a site of As", "HSE06": -31.4, "DD-r²SCAN": -31.0, "r²SCAN": -31.6}, {"member": "Si on a site of As", "note": "In the search this pair lay above its separated parts at every Fermi level, so it isn't bound, and would last only while they can't move.", "HSE06": -13.0, "DD-r²SCAN": -11.8, "r²SCAN": -12.9}], "agreement": {"margin": 0.7, "all methods": {"on_each_member's_sign": {"agree": 2, "disagree": 0}, "on_each_pair's_order": {"agree": 1, "disagree": 0}}, "DD-r²SCAN against HSE06": {"on_each_member's_sign": {"agree": 2, "disagree": 0}, "on_each_pair's_order": {"agree": 1, "disagree": 0}, "mean_difference": 0.8, "mean_absolute_difference_as_percent_of_the_mean_size": 3.6, "mean_absolute_difference_in_changes_between_members_as_percent_of_their_mean_size": 4.3}, "r²SCAN against HSE06": {"on_each_member's_sign": {"agree": 2, "disagree": 0}, "on_each_pair's_order": {"agree": 1, "disagree": 0}, "mean_difference": -0.05, "mean_absolute_difference_as_percent_of_the_mean_size": 0.7, "mean_absolute_difference_in_changes_between_members_as_percent_of_their_mean_size": 1.6}}}]}